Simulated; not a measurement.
{"formula": "TaPdTe5", "space_group": "Cmcm", "property": "Bader charges", "method": {"name": "r²SCAN+rVV10, with Bader's analysis of the density", "program": "our DFT code", "known_error": "In our tests on over 100 crystals, our DFT code's and VASP's mean charges of an element differed by 0.01 e in the median, and by about 0.3 e at most, in perchlorates, where our DFT code's match a calculation with all the electrons."}, "notes": ["Sites are numbered by element in the order of the structure's list, and are given only where an element's atoms differ by 0.05 e or more.", "A Bader charge is not an oxidation state: in a salt it's usually smaller, and in an alloy it also counts how the atoms share the space.", "Our own script averages the atoms' charges, and gives any maximum of the density on a bond between two like atoms of a non-metal or metalloid to those atoms.", "Electrons between the atoms, as in an electride, count as an atom's unless the density has a maximum there.", "The values leave out spin–orbit coupling."], "values": {"mean_charges_e": {"Pd": -0.2, "Ta": 1.4, "Te": -0.24}, "charges_of_unlike_sites_e": {"Te1": -0.4, "Te2": -0.33, "Te3": -0.07}, "mean_basin_volumes_Å3": {"Pd": 18.2, "Ta": 14.7, "Te": 32.8}}, "structure": {"cell": {"a": 3.718, "b": 13.598, "c": 15.562}, "sites": [["Pd", "4a", 0, 0, 0], ["Ta", "4c", 0, 0.4877, 0.25], ["Te", "4c", 0, 0.8308, 0.25], ["Te", "8f", 0, 0.0985, 0.15], ["Te", "8f", 0, 0.3905, 0.0815]], "relaxed_in": "r²SCAN+rVV10", "starting_structure": "a guess, made by putting other elements into another crystal's structure, and relaxing or resizing it with learned potentials"}, "ground_state": {"method": "r²SCAN+rVV10", "program": "our DFT code", "energy_above_hull_meV_per_atom": 0, "magnetic_order": "none"}, "run_times": {"this_property": ["Our DFT code, r²SCAN+rVV10 single point with Bader charges (14 atoms, 324 k-points): 34 s on 16 vCPUs (AMD EPYC)."]}}